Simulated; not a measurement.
{"formula": "Ba3Ga10GeO20", "space_group": "C2/m", "property": "surface energy and band edges", "of": {"face": "(1 1 0)", "terminations": ["O, with Ga at 0.19 Å beneath it as cut", "BaGaO, with O at 0.29 Å beneath it as cut"]}, "method": {"name": "r²SCAN on a slab", "program": "dft"}, "notes": ["The cut breaks 8.2 Ba–O (2.73 to 3.30 Å) and 6.1 Ga–O (1.83 to 1.95 Å) bonds per nm², for the two new faces together.", "The slab's two sides differ, so its energy and stress are their means, and any pair of numbers is in the order of the terminations.", "The slab is bare and stoichiometric. A learned potential (PET-OMat) chose its cut.", "The remaining notes are on the crystal's structure and ground state.", "The gap in r²SCAN is typically 20 to 30% too narrow, by our tests."], "caution": "Some of these results are doubtful; see the notes after them.", "structure": {"cell": {"a": 15.949, "b": 11.693, "c": 5.088, "beta": 107.54}, "sites": [["Ba", "2a", 0, 0, 0], ["Ba", "4i", 0.281, 0, 0.2581], ["Ga", "4h", 0, 0.367, 0.5], ["Ga", "8j", 0.1371, 0.289, 0.1662], ["Ga", "8j", 0.1458, 0.1382, 0.6607], ["Ge", "2b", 0, 0.5, 0], ["O", "4i", 0.098, 0, 0.5259], ["O", "4i", 0.4375, 0, 0.625], ["O", "8j", 0.0696, 0.3851, 0.8954], ["O", "8j", 0.0843, 0.2567, 0.4394], ["O", "8j", 0.1408, 0.1473, 0.0165], ["O", "8j", 0.2388, 0.3653, 0.3264]], "relaxed_in": "r²SCAN", "starting_structure": "a guess, made by putting other elements into another crystal's structure, and relaxing or resizing it with learned potentials", "slab": {"atoms": 102, "thickness_A": 27.8, "surface_cell": {"a": 5.09, "b": 9.89, "gamma": 75.9}}}, "values": {"mean_surface_energy_J_per_m2": null, "ionisation_energy_eV": null, "electron_affinity_eV": null}, "ground_state": {"method": "r²SCAN", "program": "dft", "energy_above_hull_meV_per_atom": 0, "magnetic_order": "none"}, "notes_on_the_results": {"notes": ["As cut, the slab has an electric field inside, from a polar cut or from charge that passes between its sides, and it wasn't relaxed. Another termination of this face needn't have one. Such a field tilts a slab's levels, and makes its energy depend on its thickness. So its figures are unreliable, and none is given as a value."], "on_the_method": {"known_error": "None applies, since it gives no value."}}, "run_times": {"this_property": ["The learned potential PET-OMat, first guess at the structure, which DFT may not use (34 atoms): 9 s on 4 vCPUs (Intel Xeon).", "The learned potential PET-OMat, screening and relaxations of candidate slabs, 4 runs: from 68 s (at most 128 atoms, 1 face) to 10 min (at most 128 atoms, 13 faces) on 16 vCPUs, summing to 18 min.", "r²SCAN relaxation in a fixed cell, 6 runs (8 k-points, cell with vacuum): from 39 s (68 atoms, 8 steps) to 75 s (102 atoms, 7 steps) on 16 vCPUs (AMD EPYC), summing to 5.4 min.", "r²SCAN single point, 20 runs: from 8 s (34 atoms, 36 k-points) to 7.1 min (102 atoms, 66 k-points, cell with vacuum) on 16 vCPUs, summing to 28 min.", "r²SCAN single point (34 atoms, 32 k-points): 38 s on 4 vCPUs (Intel Xeon).", "r²SCAN single point with band energies, 3 runs (102 atoms, cell with vacuum): from 78 s (8 k-points, bands at 22 k-points) to 2.9 min (12 k-points, bands at 22 k-points) on 16 vCPUs (AMD EPYC), summing to 5.8 min.", "r²SCAN single point with band energies, 2 runs (34 atoms, bands at 1 k-point): 20 s (12 k-points) and 24 s (18 k-points) on 4 vCPUs (Intel Xeon).", "HSE06 single point with band energies (34 atoms, 12 k-points, bands at 1 k-point): 48 s on 16 vCPUs (Intel Xeon).", "HSE06 single point, 3 runs (68 atoms, cell with vacuum): from 43 s (3 k-points) to 3.3 min (6 k-points) on 16 vCPUs, summing to 6.8 min.", "Together these used 17 vCPU-hours.", "These runs were for 6 cuts of its faces together."]}}